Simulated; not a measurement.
{"series": "Solutes and the host's own atoms diffusing along the coincidence interface of Ir(111) with N-terminated wurtzite AlN(000-1)", "what_changes": "the moving element", "about": "These values are gathered from the members' own records, and the series may have further members that aren't given here. A pair of members is compared in the methods that have both. The methods disagree on it if two put it in opposite orders, each by more than any stated margin, and it's otherwise too close to tell if one is within that margin. Signs are counted likewise. A percentage is null where the mean size is within the margin. Agreement between methods doesn't show that they're right.", "quantities": [{"quantity": "activation energy in the easiest direction, in eV", "methods_and_checks": ["r²SCAN forms and saddles in the DFT code, from a learned potential's search, with the other methods as single points on those structures, scaled to their own lattices. They're at 0 K, with one defect in a small periodic cell. Each activation energy counts from the lowest state in its own cell, so an interface that binds the mover can have a higher one than the crystal and still carry more. H, B, C, N and O were made to travel only as interstitials. Guests weren't tried inside the liner or cap. This sort missed its lab check, of activation energies along wires' interfaces. Differences between liners or caps were off by 0.39 eV, or 128% of their measured size. Real liners and caps are often amorphous, and ours are crystals."], "members": [{"member": "B", "r²SCAN": 0.77, "PBEsol": 0.81, "RPBE": 0.7}, {"member": "C", "r²SCAN": 1.1, "PBEsol": 1.07, "RPBE": 1.02}, {"member": "N", "r²SCAN": 0.95, "PBEsol": 0.79, "RPBE": 0.84}, {"member": "O", "note": "For O as an interstitial, at the interface: the host can rebuild around it into a structure that is 1.32 eV lower in r²SCAN, at the relaxations' settings. That was set aside, so its forms here are only metastable, and a route through rebuilt ones might have a lower top.", "r²SCAN": 0.98, "PBEsol": 0.81, "RPBE": 0.81}, {"member": "F", "r²SCAN": 1.69, "PBEsol": 1.75, "RPBE": 1.57}, {"member": "Si", "r²SCAN": 1.99, "PBEsol": 1.95, "RPBE": 1.86}, {"member": "S", "r²SCAN": 1.42, "PBEsol": 1.78, "RPBE": 1.35}, {"member": "Cl", "r²SCAN": 1.49, "PBEsol": 1.5, "RPBE": 1.51}, {"member": "Ir's own atoms", "r²SCAN": 2.93, "PBEsol": 2.81, "RPBE": 2.84}, {"member": "Th", "note": "For Th as an interstitial, or on a site beside an interstitial Ir atom, at the interface: its highest hop along [-101] moves 5 atoms at once, by 9.6 Å in all, in a cell only 9.4 Å wide, so its barrier may depend on that width.", "r²SCAN": 3.13, "PBEsol": 2.74, "RPBE": 2.93}], "agreement": {"margin": 0.05, "all methods": {"on_each_member's_sign": {"agree": 10, "disagree": 0}, "on_each_pair's_order": {"agree": 39, "disagree": 2, "too_close_to_tell": 4}}, "PBEsol against r²SCAN": {"on_each_member's_sign": {"agree": 10, "disagree": 0}, "on_each_pair's_order": {"agree": 39, "disagree": 2, "too_close_to_tell": 4}, "mean_difference": -0.044, "mean_absolute_difference_as_percent_of_the_mean_size": 8.4, "mean_absolute_difference_in_changes_between_members_as_percent_of_their_mean_size": 23.2}, "RPBE against r²SCAN": {"on_each_member's_sign": {"agree": 10, "disagree": 0}, "on_each_pair's_order": {"agree": 44, "disagree": 0, "too_close_to_tell": 1}, "mean_difference": -0.102, "mean_absolute_difference_as_percent_of_the_mean_size": 6.4, "mean_absolute_difference_in_changes_between_members_as_percent_of_their_mean_size": 7.4}}}, {"quantity": "segregation energy of the lowest state, in eV (negative where it's bound)", "methods_and_checks": ["r²SCAN forms and saddles in the DFT code, from a learned potential's search, with the other methods as single points on those structures, scaled to their own lattices. They're at 0 K, with one defect in a small periodic cell. Each activation energy counts from the lowest state in its own cell, so an interface that binds the mover can have a higher one than the crystal and still carry more. H, B, C, N and O were made to travel only as interstitials. Guests weren't tried inside the liner or cap. This sort missed its lab check, of activation energies along wires' interfaces. Differences between liners or caps were off by 0.39 eV, or 128% of their measured size. Real liners and caps are often amorphous, and ours are crystals."], "members": [{"member": "B", "r²SCAN": -1.36, "PBEsol": -1.44, "RPBE": -1.15}, {"member": "C", "r²SCAN": -1.71, "PBEsol": -1.57, "RPBE": -1.45}, {"member": "N", "r²SCAN": -1.74, "PBEsol": -1.9, "RPBE": -1.62}, {"member": "O", "note": "For O as an interstitial, at the interface: the host can rebuild around it into a structure that is 1.32 eV lower in r²SCAN, at the relaxations' settings. That was set aside, so its forms here are only metastable, and a route through rebuilt ones might have a lower top.", "r²SCAN": -2.17, "PBEsol": -2.23, "RPBE": -1.93}, {"member": "F", "r²SCAN": -3.34, "PBEsol": -3.44, "RPBE": -3.06}, {"member": "Si", "r²SCAN": -1.16, "PBEsol": -1.29, "RPBE": -1.11}, {"member": "S", "r²SCAN": -2.43, "PBEsol": -2.61, "RPBE": -2.16}, {"member": "Cl", "r²SCAN": -2.68, "PBEsol": -2.9, "RPBE": -2.61}, {"member": "Th", "note": "For Th as an interstitial, or on a site beside an interstitial Ir atom, at the interface: its highest hop along [-101] moves 5 atoms at once, by 9.6 Å in all, in a cell only 9.4 Å wide, so its barrier may depend on that width.", "r²SCAN": -4.67, "PBEsol": -4.35, "RPBE": -4.15}], "agreement": {"margin": 0.05, "all methods": {"on_each_member's_sign": {"agree": 9, "disagree": 0}, "on_each_pair's_order": {"agree": 34, "disagree": 0, "too_close_to_tell": 2}}, "PBEsol against r²SCAN": {"on_each_member's_sign": {"agree": 9, "disagree": 0}, "on_each_pair's_order": {"agree": 35, "disagree": 0, "too_close_to_tell": 1}, "mean_difference": -0.0522, "mean_absolute_difference_as_percent_of_the_mean_size": 6.5, "mean_absolute_difference_in_changes_between_members_as_percent_of_their_mean_size": 14.9}, "RPBE against r²SCAN": {"on_each_member's_sign": {"agree": 9, "disagree": 0}, "on_each_pair's_order": {"agree": 34, "disagree": 0, "too_close_to_tell": 2}, "mean_difference": 0.224, "mean_absolute_difference_as_percent_of_the_mean_size": 9.5, "mean_absolute_difference_in_changes_between_members_as_percent_of_their_mean_size": 12.6}}}, {"quantity": "activation energy in the easiest direction less the perfect crystal's, in eV", "methods_and_checks": ["r²SCAN forms and saddles in the DFT code, from a learned potential's search, with the other methods as single points on those structures, scaled to their own lattices. They're at 0 K, with one defect in a small periodic cell. Each activation energy counts from the lowest state in its own cell, so an interface that binds the mover can have a higher one than the crystal and still carry more. H, B, C, N and O were made to travel only as interstitials. Guests weren't tried inside the liner or cap. This sort missed its lab check, of activation energies along wires' interfaces. Differences between liners or caps were off by 0.39 eV, or 128% of their measured size. Real liners and caps are often amorphous, and ours are crystals."], "members": [{"member": "B", "r²SCAN": -1.63, "PBEsol": -1.69, "RPBE": -1.56}, {"member": "C", "r²SCAN": -0.45, "PBEsol": -0.66, "RPBE": -0.47}, {"member": "N", "r²SCAN": -1.31, "PBEsol": -1.31, "RPBE": -1.17}, {"member": "O", "note": "For O as an interstitial, at the interface: the host can rebuild around it into a structure that is 1.32 eV lower in r²SCAN, at the relaxations' settings. That was set aside, so its forms here are only metastable, and a route through rebuilt ones might have a lower top.", "r²SCAN": -1.88, "PBEsol": -1.84, "RPBE": -1.82}, {"member": "F", "r²SCAN": -1.24, "PBEsol": -1.52, "RPBE": -1.24}, {"member": "Si", "r²SCAN": -1.23, "PBEsol": -1.66, "RPBE": -1.13}, {"member": "S", "r²SCAN": -1.3, "PBEsol": -1.23, "RPBE": -1.27}, {"member": "Cl", "r²SCAN": -1.7, "PBEsol": -1.97, "RPBE": -1.47}, {"member": "Ir's own atoms", "r²SCAN": -1.39, "PBEsol": -1.89, "RPBE": -1.23}, {"member": "Th", "note": "For Th as an interstitial, or on a site beside an interstitial Ir atom, at the interface: its highest hop along [-101] moves 5 atoms at once, by 9.6 Å in all, in a cell only 9.4 Å wide, so its barrier may depend on that width.", "r²SCAN": 0.13, "PBEsol": -0.64, "RPBE": 0.07}], "agreement": {"margin": 0.05, "all methods": {"on_each_member's_sign": {"agree": 9, "disagree": 1}, "on_each_pair's_order": {"agree": 31, "disagree": 9, "too_close_to_tell": 5}}, "PBEsol against r²SCAN": {"on_each_member's_sign": {"agree": 9, "disagree": 1}, "on_each_pair's_order": {"agree": 34, "disagree": 6, "too_close_to_tell": 5}, "mean_difference": -0.241, "mean_absolute_difference_as_percent_of_the_mean_size": 21.5, "mean_absolute_difference_in_changes_between_members_as_percent_of_their_mean_size": 48.5}, "RPBE against r²SCAN": {"on_each_member's_sign": {"agree": 10, "disagree": 0}, "on_each_pair's_order": {"agree": 37, "disagree": 2, "too_close_to_tell": 6}, "mean_difference": 0.071, "mean_absolute_difference_as_percent_of_the_mean_size": 7.1, "mean_absolute_difference_in_changes_between_members_as_percent_of_their_mean_size": 16.3}}}, {"quantity": "activation energy of that mover's dilute flux in the easiest direction less the perfect crystal's, in eV (with the segregation energy counted)", "methods_and_checks": ["r²SCAN forms and saddles in the DFT code, from a learned potential's search, with the other methods as single points on those structures, scaled to their own lattices. They're at 0 K, with one defect in a small periodic cell. Each activation energy counts from the lowest state in its own cell, so an interface that binds the mover can have a higher one than the crystal and still carry more. H, B, C, N and O were made to travel only as interstitials. Guests weren't tried inside the liner or cap. This sort missed its lab check, of activation energies along wires' interfaces. Differences between liners or caps were off by 0.39 eV, or 128% of their measured size. Real liners and caps are often amorphous, and ours are crystals."], "members": [{"member": "B", "r²SCAN": -2.99, "PBEsol": -3.12, "RPBE": -2.71}, {"member": "C", "r²SCAN": -2.16, "PBEsol": -2.24, "RPBE": -1.93}, {"member": "N", "r²SCAN": -3.05, "PBEsol": -3.21, "RPBE": -2.79}, {"member": "O", "note": "For O as an interstitial, at the interface: the host can rebuild around it into a structure that is 1.32 eV lower in r²SCAN, at the relaxations' settings. That was set aside, so its forms here are only metastable, and a route through rebuilt ones might have a lower top.", "r²SCAN": -4.05, "PBEsol": -4.07, "RPBE": -3.75}, {"member": "F", "r²SCAN": -4.59, "PBEsol": -4.95, "RPBE": -4.3}, {"member": "Si", "r²SCAN": -2.39, "PBEsol": -2.95, "RPBE": -2.24}, {"member": "S", "r²SCAN": -3.73, "PBEsol": -3.84, "RPBE": -3.43}, {"member": "Cl", "r²SCAN": -4.38, "PBEsol": -4.87, "RPBE": -4.08}, {"member": "Th", "note": "For Th as an interstitial, or on a site beside an interstitial Ir atom, at the interface: its highest hop along [-101] moves 5 atoms at once, by 9.6 Å in all, in a cell only 9.4 Å wide, so its barrier may depend on that width.", "r²SCAN": -4.53, "PBEsol": -4.99, "RPBE": -4.08}], "agreement": {"margin": 0.05, "all methods": {"on_each_member's_sign": {"agree": 9, "disagree": 0}, "on_each_pair's_order": {"agree": 34, "disagree": 0, "too_close_to_tell": 2}}, "PBEsol against r²SCAN": {"on_each_member's_sign": {"agree": 9, "disagree": 0}, "on_each_pair's_order": {"agree": 35, "disagree": 0, "too_close_to_tell": 1}, "mean_difference": -0.263, "mean_absolute_difference_as_percent_of_the_mean_size": 7.4, "mean_absolute_difference_in_changes_between_members_as_percent_of_their_mean_size": 21.7}, "RPBE against r²SCAN": {"on_each_member's_sign": {"agree": 9, "disagree": 0}, "on_each_pair's_order": {"agree": 35, "disagree": 0, "too_close_to_tell": 1}, "mean_difference": 0.284, "mean_absolute_difference_as_percent_of_the_mean_size": 8.0, "mean_absolute_difference_in_changes_between_members_as_percent_of_their_mean_size": 7.6}}}]}